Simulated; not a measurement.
{"material": "Pnma YF₃(101) on C2/c GdNbO₄(010)", "family": "junctions of semiconductors and insulators", "design": {"substrate": "GdNbO4", "film": "YF3", "fit": 1}, "method": "One abrupt interface between two stoichiometric slabs in vacuum, at 0 K, with the film strained to the substrate. Each crystal was relaxed beforehand in r²SCAN+rVV10 in VASP. The learned potential PET-MAD ranked its faces and endings, and with D3 chose the arrangement, and but for a ferromagnet set the film's thinning and inner displacements and each slab's far face, which DFT holds as they are. r²SCAN+rVV10 in our DFT code (PAW, 480 eV, dipole correction) relaxed up to 6 Å on each side of the interface, and the same atoms of each slab alone, for up to three pairs of endings. The values are those of the pair with the highest work of separation less what its two cuts cost in the potential. Band edges are those of the unstrained bulk crystals in HSE06, plus any spin–orbit shift from r²SCAN in VASP, lined up by the atoms' potentials in each slab's middle, and followed to the interface along any field there.", "check_against_measurements": {"summary": "The valence offsets were compared with published measurements on 103 pairs, whatever face was measured, and the conduction offsets on 40, many of them derived from measured gaps. They were 0.91 and 0.93 eV off (root mean square). Half of the valence offsets were within 0.38 eV, but 19 missed by over 1 eV, and the worst by 3.9 eV. Sorted afterwards, those with a face that is said to be made neutral by a partly filled plane, or with a warning of a field, did no better than predicting no change, and those with a gap of over 6 eV were about 1.2 eV off. The work and the dipole are unchecked. About a fifth of the library was added after this comparison: most of its magnets, ordered alloys and semimetals, every crystal of over 24 atoms, and those with Pr, Nd or a noble gas.", "properties": {"valence offset": {"bar": "missed, with a mean error in a change of 0.92 eV, against a bar of 0.35 and 1.76 for predicting no change", "least_change_taken_as_resolved": "0.95 eV"}, "conduction offset": {"bar": "missed, with a mean error in a change of 0.70 eV, against a bar of 0.35 and 1.42 for predicting no change", "least_change_taken_as_resolved": "0.95 eV"}}}, "warnings": ["The 4f electrons of Gd are held in the core, as for a trivalent atom.", "Nothing tests whether the two crystals would react, or whether this interface could be grown. Other faces, endings or oxygen contents can give very different values."], "caution": "Some of these results are doubtful; see the notes after them.", "substrate": {"formula": "GdNbO4", "space_group": "C2/c", "lattice_lengths_A": [7.089, 11.015, 5.095], "face": "(010)", "cells_in_the_ending": 1, "outer_planes_before_relaxing": "O₂, GdNb at 1.0 Å, O₂ at 2.0 Å, O₂ at 2.7 Å", "hse06_gap_eV": 5.19, "spin_orbit_coupling_included": true, "bare_ionisation_energy_eV": 8.29, "bare_electron_affinity_eV": 3.11}, "film": {"formula": "YF3", "space_group": "Pnma", "lattice_lengths_A": [6.37, 6.835, 4.34], "face": "(101)", "cells_in_the_ending": 1, "outer_planes_before_relaxing": "F, F at 0.6 Å, F₂ at 1.0 Å, Y at 1.3 Å", "hse06_gap_eV": 10.31, "spin_orbit_coupling_included": true, "bare_ionisation_energy_eV": 10.89, "bare_electron_affinity_eV": 0.58}, "fit": "1 cell of YF₃(101) on 2 of GdNbO₄(010), with [010] along [100], in 54.1 Å² and 192 atoms; the film is strained by +4.6% and −1.8% in the plane and −0.6% along its normal", "values": {"valence_offset_eV": -2.68, "conduction_offset_eV": 2.44, "work_of_separation_J_per_m2": 0.93, "shortest_distance_across_A": 2.22, "interface_dipole_eV": -0.09, "alignment": "straddling (type I), with the lower conduction edge in GdNbO₄ and the higher valence edge in GdNbO₄"}, "standard_errors": {}, "definitions": {"valence_offset_eV": "The film's valence edge less the substrate's.", "conduction_offset_eV": "The film's conduction edge less the substrate's.", "work_of_separation_J_per_m2": "The energy to part the interface into two relaxed slabs, with the film still strained.", "shortest_distance_across_A": "The shortest distance between an atom of the substrate and one of the film.", "interface_dipole_eV": "How far joining raises the film's levels against the substrate's, from where a common vacuum level puts them."}, "search": ["the learned potential PET-MAD, with D3's dispersion, relaxed 32 placings, and has a work of separation of 0.90 J/m² for this one", "GdNbO₄ ends, before relaxing and in one cell of its face, in O₂, GdNb at 1.0 Å, O₂ at 2.0 Å, O₂ at 2.7 Å", "YF₃ ends, before relaxing and in one cell of its face, in F, F at 0.6 Å, F₂ at 1.0 Å, Y at 1.3 Å", "the potential has no spin, and was given Y in place of Gd"], "other_endings": [], "bonding": "shortest distance across 2.22 Å (F–Gd, the film's atom first); contacts within 1.17 times their covalent radii and 0.7 Å of both atoms' shortest: F–Gd 5.5 per nm² at 2.22–2.47 Å, Y–O 5.5 per nm² at 2.25–2.61 Å, F–Nb 1.8 per nm² at 2.43 Å", "structure": {"cell_A": [[-4.697, 5.31, 0.0], [-5.493, -5.31, 0.0], [0.0, 0.0, 57.6]], "symbols": "O O Gd Nb O O O O Nb Gd O O O O Gd Nb O O O O Nb Gd O O O O Gd Nb O O O O Nb Gd O O O O Gd Nb O O O O Nb Gd O O O O Gd Nb O O O O Nb Gd O O O O Gd Nb O O O O Nb Gd O O O O Gd Nb O O O O Nb Gd O O O O Gd Nb O O O O Nb Gd O O F F F F Y Y F F F F Y Y F F F F F F F F Y Y F F F F Y Y F F F F F F F F Y Y F F F F Y Y F F F F F F F F Y Y F F F F Y Y F F F F F F F F Y Y F F F F Y Y F F F F F F F F Y Y F F F F Y Y F F F F", "substrate_atoms": 96, "positions_from_the_learned_potential_A": [[-5.34, -1.09, 7.15], [-2.29, 1.1, 7.15], [-3.62, 2.66, 8.14], [-1.27, 0.0, 8.2], [-7.59, -1.27, 9.01], [-5.54, -4.04, 9.02], [-2.65, 1.32, 9.83], [-4.59, 3.99, 9.83], [-3.82, 0.0, 10.6], [-6.57, -2.65, 10.84], [-5.04, 0.85, 11.72], [-7.7, -0.85, 11.72], [-2.43, 1.81, 12.59], [-4.82, 3.5, 12.59], [-6.37, -0.0, 13.49], [-3.62, 2.66, 13.73], [-4.77, 1.36, 14.55], [-7.96, -1.36, 14.55], [-5.42, -1.36, 15.26], [-2.23, 1.36, 15.26], [-6.57, -2.66, 16.08], [-3.82, 0.0, 16.33], [-7.76, -1.81, 17.22], [-5.37, -3.5, 17.22], [-5.18, -0.84, 18.1], [-2.47, 0.84, 18.1], [-3.62, 2.66, 18.99], [-1.27, 0.0, 19.24], [-7.52, -1.3, 20.06], [-5.62, -4.01, 20.06], [-2.67, 1.3, 20.77], [-4.57, 4.01, 20.77], [-3.82, -0.0, 21.59], [-6.57, -2.66, 21.83], [-5.01, 0.84, 22.73], [-7.72, -0.84, 22.73], [-2.41, 1.83, 23.58], [-4.83, 3.49, 23.53], [-6.35, -0.01, 24.48], [-3.65, 2.67, 24.69], [-4.78, 1.34, 25.5], [-7.98, -1.31, 25.48], [-5.47, -1.34, 26.32], [-2.24, 1.25, 26.23], [-6.52, -2.81, 27.05], [-4.0, 0.06, 27.25], [-7.87, -2.14, 28.1], [-5.4, -3.62, 28.26], [-4.95, 4.22, 7.15], [-7.39, 1.1, 7.15], [-4.02, -2.65, 8.14], [-6.37, 0.0, 8.2], [-2.5, -1.27, 9.01], [-5.14, 1.27, 9.02], [-7.75, 1.32, 9.83], [-4.99, -1.32, 9.83], [-8.92, 0.0, 10.6], [-6.17, 2.66, 10.84], [-5.44, -4.46, 11.72], [-2.6, -0.85, 11.72], [-7.52, 1.81, 12.59], [-5.21, -1.81, 12.59], [-1.27, -0.0, 13.49], [-4.02, -2.66, 13.73], [-5.17, -3.95, 14.55], [-2.87, -1.36, 14.55], [-5.02, 3.95, 15.26], [-7.32, 1.36, 15.26], [-6.17, 2.66, 16.08], [-8.92, 0.0, 16.33], [-2.67, -1.81, 17.22], [-4.98, 1.81, 17.22], [-4.78, 4.47, 18.1], [-7.56, 0.84, 18.1], [-4.02, -2.66, 18.99], [-6.37, -0.0, 19.24], [-2.42, -1.3, 20.06], [-5.22, 1.3, 20.06], [-7.77, 1.3, 20.77], [-4.97, -1.3, 20.77], [-8.92, -0.0, 21.59], [-6.17, 2.66, 21.83], [-5.41, -4.47, 22.73], [-2.63, -0.84, 22.73], [-7.49, 1.81, 23.64], [-5.23, -1.82, 23.62], [-1.29, 0.01, 24.46], [-4.0, -2.65, 24.75], [-5.18, -3.95, 25.56], [-2.92, -1.29, 25.52], [-4.99, 3.94, 26.12], [-7.38, 1.54, 26.41], [-6.21, 2.91, 27.18], [-8.87, -0.02, 27.2], [-2.43, -1.16, 28.12], [-5.28, 1.67, 28.3], [-2.87, -0.87, 50.45], [-5.55, -3.46, 49.93], [-2.76, 2.23, 49.64], [-4.53, 4.43, 49.71], [-4.09, -2.1, 49.12], [-1.55, 0.41, 49.02], [-6.08, -0.85, 48.92], [-7.75, 1.09, 48.92], [-3.83, 0.1, 48.34], [-6.62, 3.29, 48.38], [-8.34, -1.28, 48.38], [-5.79, 1.19, 47.77], [-6.95, -3.07, 47.52], [-5.23, -5.02, 47.52], [-4.19, 2.7, 47.16], [-4.37, -2.39, 46.96], [-7.23, -0.21, 46.6], [-2.0, -0.07, 46.3], [-4.72, 0.45, 45.93], [-6.42, 2.39, 45.95], [-5.93, -3.9, 45.66], [-3.38, -1.41, 45.17], [-7.84, -2.62, 45.11], [-9.56, -0.67, 45.12], [-5.58, -1.72, 44.78], [-3.83, -3.68, 44.77], [-4.53, 2.38, 44.69], [-7.5, -0.48, 44.25], [-3.23, 0.52, 43.94], [-1.49, -1.44, 43.93], [-5.93, 1.04, 43.54], [-6.17, -4.13, 43.4], [-3.48, 3.41, 42.93], [-3.73, -1.76, 42.78], [-6.43, -1.24, 42.39], [-8.17, 0.72, 42.4], [-2.16, -0.24, 42.07], [-5.12, -3.1, 41.63], [-4.08, 1.0, 41.55], [-5.82, 2.96, 41.55], [-1.82, 1.91, 41.21], [-0.08, -0.05, 41.21], [-6.27, 0.7, 41.13], [-3.74, 3.15, 40.69], [-4.97, -1.16, 40.37], [-3.23, -3.12, 40.36], [-7.67, -0.65, 39.97], [-2.42, -0.5, 39.83], [-5.22, 1.73, 39.36], [-5.47, -3.44, 39.22], [-2.68, 2.38, 38.82], [-4.41, 4.34, 38.83], [-3.9, -1.93, 38.5], [-1.37, 0.53, 38.06], [-5.82, -0.68, 37.98], [-7.56, 1.27, 37.98], [-3.56, 0.23, 37.65], [-1.82, -1.73, 37.65], [-8.02, -0.99, 37.57], [-5.49, 1.47, 37.13], [-6.71, -2.84, 36.81], [-4.97, -4.8, 36.8], [-3.92, 2.98, 36.41], [-4.16, -2.18, 36.27], [-6.97, 0.04, 35.8], [-1.72, 0.19, 35.66], [-4.42, 0.7, 35.26], [-6.16, 2.66, 35.27], [-5.64, -3.61, 34.94], [-3.13, -1.16, 34.51], [-7.56, -2.37, 34.46], [-9.31, -0.4, 34.4], [-5.3, -1.44, 34.05], [-3.55, -3.4, 34.11], [-4.26, 2.63, 34.03], [-7.21, -0.21, 33.55], [-2.97, 0.76, 33.2], [-5.95, 4.09, 33.22], [-5.59, 1.25, 32.83], [-5.94, -3.82, 32.69], [-3.18, 3.59, 32.31], [-3.5, -1.47, 31.93], [-6.22, -1.02, 31.56], [-7.9, 0.97, 31.77], [-1.85, -0.02, 31.4], [-4.85, -2.86, 30.7], [-3.77, 1.11, 30.58], [-5.51, 3.14, 30.85], [-7.05, -3.26, 30.45], [-9.99, 0.17, 30.67], [-6.06, 0.95, 30.37], [-3.37, 3.42, 30.11], [-5.02, -0.9, 29.29], [-7.68, 2.34, 29.69], [-7.75, -0.07, 29.29], [-4.69, 4.21, 28.58]], "relaxed_positions_A": [[-5.34, -1.09, 7.15], [-2.29, 1.1, 7.15], [-3.62, 2.66, 8.14], [-1.27, 0.0, 8.2], [-7.59, -1.27, 9.01], [-5.54, -4.04, 9.02], [-2.65, 1.32, 9.83], [-4.59, 3.99, 9.83], [-3.82, 0.0, 10.6], [-6.57, -2.65, 10.84], [-5.04, 0.85, 11.72], [-7.7, -0.85, 11.72], [-2.43, 1.81, 12.59], [-4.82, 3.5, 12.59], [-6.37, 0.0, 13.49], [-3.62, 2.66, 13.73], [-4.77, 1.36, 14.55], [-7.96, -1.36, 14.55], [-5.42, -1.36, 15.26], [-2.23, 1.36, 15.26], [-6.57, -2.66, 16.08], [-3.82, 0.0, 16.33], [-7.76, -1.81, 17.22], [-5.37, -3.5, 17.22], [-5.18, -0.84, 18.1], [-2.47, 0.84, 18.1], [-3.62, 2.66, 18.99], [-1.27, 0.0, 19.24], [-7.52, -1.3, 20.06], [-5.62, -4.01, 20.06], [-2.67, 1.3, 20.77], [-4.57, 4.01, 20.77], [-3.82, 0.0, 21.59], [-6.57, -2.66, 21.83], [-5.01, 0.84, 22.73], [-7.72, -0.84, 22.73], [-2.43, 1.82, 23.59], [-4.81, 3.5, 23.56], [-6.35, -0.0, 24.51], [-3.65, 2.66, 24.72], [-4.77, 1.35, 25.54], [-7.96, -1.33, 25.52], [-5.46, -1.34, 26.37], [-2.24, 1.26, 26.25], [-6.53, -2.81, 27.08], [-4.01, 0.08, 27.33], [-7.89, -2.17, 28.14], [-5.42, -3.61, 28.3], [-4.95, 4.22, 7.15], [-7.39, 1.1, 7.15], [-4.02, -2.65, 8.14], [-6.37, 0.0, 8.2], [-2.5, -1.27, 9.01], [-5.14, 1.27, 9.02], [-7.75, 1.32, 9.83], [-4.99, -1.32, 9.83], [-8.92, 0.0, 10.6], [-6.17, 2.66, 10.84], [-5.44, -4.46, 11.72], [-2.6, -0.85, 11.72], [-7.52, 1.81, 12.59], [-5.21, -1.81, 12.59], [-1.27, 0.0, 13.49], [-4.02, -2.66, 13.73], [-5.17, -3.95, 14.55], [-2.87, -1.36, 14.55], [-5.02, 3.95, 15.26], [-7.32, 1.36, 15.26], [-6.17, 2.66, 16.08], [-8.92, 0.0, 16.33], [-2.67, -1.81, 17.22], [-4.98, 1.81, 17.22], [-4.78, 4.47, 18.1], [-7.56, 0.84, 18.1], [-4.02, -2.66, 18.99], [-6.37, 0.0, 19.24], [-2.42, -1.3, 20.06], [-5.22, 1.3, 20.06], [-7.77, 1.3, 20.77], [-4.97, -1.3, 20.77], [-8.92, 0.0, 21.59], [-6.17, 2.66, 21.83], [-5.41, -4.47, 22.73], [-2.63, -0.84, 22.73], [-7.51, 1.81, 23.66], [-5.21, -1.82, 23.66], [-1.29, 0.01, 24.48], [-3.99, -2.64, 24.79], [-5.19, -3.94, 25.6], [-2.91, -1.29, 25.57], [-4.97, 3.94, 26.16], [-7.38, 1.57, 26.43], [-6.22, 2.93, 27.22], [-8.86, -0.02, 27.25], [-2.42, -1.16, 28.2], [-5.33, 1.68, 28.36], [-2.87, -0.87, 50.46], [-5.55, -3.46, 49.95], [-2.76, 2.23, 49.65], [-4.53, 4.43, 49.72], [-4.09, -2.1, 49.13], [-1.55, 0.41, 49.03], [-6.08, -0.86, 48.93], [-7.75, 1.09, 48.94], [-3.84, 0.1, 48.35], [-6.63, 3.29, 48.4], [-8.35, -1.28, 48.4], [-5.79, 1.19, 47.78], [-6.95, -3.07, 47.53], [-5.23, -5.02, 47.53], [-4.19, 2.7, 47.17], [-4.38, -2.39, 46.97], [-7.24, -0.21, 46.61], [-2.0, -0.07, 46.31], [-4.72, 0.44, 45.94], [-6.43, 2.39, 45.97], [-5.94, -3.9, 45.68], [-3.38, -1.41, 45.18], [-7.84, -2.62, 45.13], [-9.57, -0.68, 45.14], [-5.58, -1.72, 44.79], [-3.83, -3.68, 44.79], [-4.53, 2.38, 44.71], [-7.5, -0.48, 44.27], [-3.23, 0.52, 43.95], [-1.49, -1.44, 43.94], [-5.93, 1.03, 43.55], [-6.17, -4.13, 43.41], [-3.49, 3.41, 42.94], [-3.73, -1.76, 42.8], [-6.43, -1.25, 42.4], [-8.17, 0.72, 42.41], [-2.16, -0.24, 42.08], [-5.12, -3.1, 41.64], [-4.08, 1.0, 41.56], [-5.82, 2.96, 41.56], [-1.83, 1.91, 41.23], [-0.08, -0.05, 41.22], [-6.28, 0.69, 41.14], [-3.75, 3.15, 40.7], [-4.97, -1.16, 40.39], [-3.23, -3.12, 40.37], [-7.67, -0.65, 39.99], [-2.42, -0.5, 39.84], [-5.23, 1.72, 39.38], [-5.47, -3.44, 39.23], [-2.68, 2.38, 38.83], [-4.42, 4.34, 38.85], [-3.9, -1.93, 38.52], [-1.37, 0.53, 38.08], [-5.82, -0.69, 38.0], [-7.57, 1.27, 38.0], [-3.57, 0.22, 37.66], [-1.82, -1.74, 37.66], [-8.02, -0.99, 37.58], [-5.49, 1.46, 37.14], [-6.71, -2.85, 36.82], [-4.97, -4.8, 36.81], [-3.92, 2.98, 36.42], [-4.16, -2.19, 36.28], [-6.97, 0.04, 35.81], [-1.72, 0.19, 35.67], [-4.42, 0.7, 35.27], [-6.16, 2.66, 35.28], [-5.64, -3.61, 34.95], [-3.13, -1.17, 34.51], [-7.57, -2.38, 34.48], [-9.32, -0.4, 34.42], [-5.31, -1.45, 34.08], [-3.56, -3.41, 34.13], [-4.26, 2.63, 34.06], [-7.22, -0.22, 33.57], [-2.97, 0.75, 33.21], [-5.95, 4.09, 33.24], [-5.6, 1.24, 32.86], [-5.94, -3.83, 32.72], [-3.19, 3.59, 32.34], [-3.51, -1.48, 31.98], [-6.24, -1.03, 31.6], [-7.9, 0.97, 31.81], [-1.86, -0.04, 31.42], [-4.86, -2.86, 30.75], [-3.77, 1.09, 30.58], [-5.51, 3.13, 30.89], [-7.06, -3.27, 30.5], [-9.99, 0.16, 30.71], [-6.07, 0.95, 30.42], [-3.38, 3.41, 30.15], [-5.03, -0.91, 29.35], [-7.7, 2.32, 29.73], [-7.74, -0.09, 29.34], [-4.7, 4.2, 28.64]], "largest_force_eV_per_A": 0.029}, "notes_on_the_results": {"known_limit": "An outer plane is only partly filled on YF₃(101) (which keeps F of a plane of F₂). Such a face's bare levels may be far from a real surface's, and so may the line-up where the crystals hardly bond. The comparison with measurements didn't count these among its partly filled polar planes. The crystals have begun to react or mix, which the values include, where atoms have lost at least half of their shortest bonds to their own crystal and are bonded to the other: 1 F of YF₃ (from Y to Gd). Where our DFT code holds a lanthanide's 4f shell in the core, it uses pslibrary's PAW files with an added f projector. That projector was set by agreement with VASP, so a repeat in VASP isn't wholly independent.", "warnings": ["The interface has rearranged, moving an atom of F in YF₃ by 2.2 Å. The work includes that, and another search could end elsewhere."]}, "run_times": ["structure search with the learned potential PET-MAD and D3 (192 atoms): 442 s on 16 vCPUs (AMD EPYC).", "r²SCAN+rVV10 potentials and edges of a bulk crystal in our DFT code (12 atoms): 18 s on 16 vCPUs (AMD EPYC).", "HSE06 band edges of a bulk crystal in our DFT code (12 atoms): 48 s on 16 vCPUs (AMD EPYC).", "r²SCAN+rVV10 potentials and edges of a bulk crystal in our DFT code (16 atoms): 5 s on 16 vCPUs (AMD EPYC).", "HSE06 band edges of a bulk crystal in our DFT code (16 atoms): 9 s on 16 vCPUs (Intel Xeon).", "r²SCAN+rVV10 relaxation of a slab in our DFT code, 2 runs (96 to 192 atoms): 253 to 848 s each on 16 vCPUs (AMD EPYC, Intel Xeon).", "r²SCAN+rVV10 single point of a slab in our DFT code, 2 runs (96 to 192 atoms): 130 to 1,125 s each on 16 vCPUs (AMD EPYC).", "r²SCAN+rVV10 relaxation of a slab in our DFT code (96 atoms): 53 s on 16 vCPUs (AMD EPYC).", "r²SCAN+rVV10 single point of a slab in our DFT code (96 atoms): 70 s on 16 vCPUs (AMD EPYC)."]}